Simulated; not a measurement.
{"series": "Adsorption of compounds of Zr on amorphous HfO₂ with 6.7 F per nm²", "what_changes": "the ligands", "about": "These values are gathered from the members' own records, and the series may have further members that aren't given here. A pair of members is compared in the methods that have both. The methods disagree on it if two put it in opposite orders, each by more than any stated margin, and it's otherwise too close to tell if one is within that margin. Signs are counted likewise. A percentage is null where the mean size is within the margin. Agreement between methods doesn't show that they're right.", "quantities": [{"quantity": "adsorption energy, in eV", "methods_and_checks": ["Plane-wave PAW DFT, with one adsorbate in a periodic slab's cell. A learned potential proposed the poses, r²SCAN+rVV10 relaxed the best, and the other functionals took its lowest structure, which they relaxed again on metals and left as it was elsewhere, so another form may be lower in them. Each value is for the lowest structure found in which the adsorbate stays whole, counted from the clean slab and the free adsorbate, and is negative for binding. A member that reacted in every start, or in effect in its lowest structure, is missing. Reactions weren't searched for and no barrier was calculated, so a member with no remark on a lower product may be only metastable too. Members can also differ in their cell, as each one's coverage shows, and unlike surfaces in their slab's thickness and in how fully they're ended."], "members": [{"member": "ZrCl4", "note": "0.8 per nm²; Zr bonded to the surface's F at 2.07 Å, with 1 Hf–F bond of the slab opened, reaching below the outermost atoms; counted from a metastable form of the clean slab; its class is unchecked against measurements", "r²SCAN+rVV10": -2.28, "rev-vdW-DF2": -1.75, "RPBE-D3": -1.34, "HSE06-D3": -2.35, "ωB97M-V": -2.38}, {"member": "Zr(NMe2)4", "note": "0.8 per nm²; N bonded to the surface's Hf at 2.39 Å, reaching below the outermost atoms; counted from a metastable form of the clean slab; its class is unchecked against measurements", "r²SCAN+rVV10": -3.0, "rev-vdW-DF2": -2.39, "RPBE-D3": -2.36, "HSE06-D3": -3.0, "ωB97M-V": -3.09}, {"member": "ZrCp(NMe2)3", "note": "0.8 per nm²; Zr bonded to the surface's F at 2.27 Å, reaching below the outermost atoms; counted from a metastable form of the clean slab; its class is unchecked against measurements", "r²SCAN+rVV10": -2.56, "rev-vdW-DF2": -1.93, "RPBE-D3": -1.88, "HSE06-D3": -2.58, "ωB97M-V": -2.7}], "agreement": {"margin": 0.05, "all methods": {"on_each_member's_sign": {"agree": 3, "disagree": 0}, "on_each_pair's_order": {"agree": 3, "disagree": 0}}, "rev-vdW-DF2 against r²SCAN+rVV10": {"on_each_member's_sign": {"agree": 3, "disagree": 0}, "on_each_pair's_order": {"agree": 3, "disagree": 0}, "mean_difference": 0.59, "mean_absolute_difference_as_percent_of_the_mean_size": 22.6, "mean_absolute_difference_in_changes_between_members_as_percent_of_their_mean_size": 13.9}, "RPBE-D3 against r²SCAN+rVV10": {"on_each_member's_sign": {"agree": 3, "disagree": 0}, "on_each_pair's_order": {"agree": 3, "disagree": 0}, "mean_difference": 0.753, "mean_absolute_difference_as_percent_of_the_mean_size": 28.8, "mean_absolute_difference_in_changes_between_members_as_percent_of_their_mean_size": 41.7}, "HSE06-D3 against r²SCAN+rVV10": {"on_each_member's_sign": {"agree": 3, "disagree": 0}, "on_each_pair's_order": {"agree": 3, "disagree": 0}, "mean_difference": -0.03, "mean_absolute_difference_as_percent_of_the_mean_size": 1.1, "mean_absolute_difference_in_changes_between_members_as_percent_of_their_mean_size": 9.7}, "ωB97M-V against r²SCAN+rVV10": {"on_each_member's_sign": {"agree": 3, "disagree": 0}, "on_each_pair's_order": {"agree": 3, "disagree": 0}, "mean_difference": -0.11, "mean_absolute_difference_as_percent_of_the_mean_size": 4.2, "mean_absolute_difference_in_changes_between_members_as_percent_of_their_mean_size": 6.9}}}]}